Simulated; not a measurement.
{"formula": "Zr5PdBi3", "space_group": "P6_3/mcm", "property": "orbital make-up of the electronic states", "method": {"name": "r²SCAN, with Löwdin's projections of the states", "program": "our DFT code", "known_error": "In our tests on 61 crystals, our DFT code and VASP agreed within 0.05 eV on a centre and 1 point on a share nine times in ten, but another choice of orbitals often changes a share by 10 to 60% of itself, and typically moves a centre by 0.1 eV, or by 0.3 for an early metal's d and 0.7 for a metal's p."}, "notes": ["Our DFT code projects the states on free atoms' orbitals, made orthogonal by Löwdin's method, and our own script averages over energy, so counts and shares are approximate.", "A shell's centre is the mean energy of the middle 80% of its filled states, over all its element's atoms, and its marks are the means around their 10% and 90% points. Its count includes its share of the bonds, so a formally empty shell has one too.", "Energies are from the Fermi level, and states are counted down to −12 eV, or −17 for Zr 4d, Bi 6s and Bi 6p. A shell may have gaps between its marks, so its centre is a mean and needn't be a level. Weight in a distant band can pull a mark far out, and the centre too.", "Densities of states are of both spins, and are converged to about 5%, except beside narrow peaks and in dips. Those at the Fermi level are averaged over about 0.1 eV, so beside a steep edge they take in its tail.", "The rest of the states lies in shells that aren't named, such as most elements' outer s, or in no orbital, as between the atoms. Most metals' empty p shells aren't projected on, so their neighbours' counts and shares take in part of that weight.", "These states are calculated without spin–orbit coupling, which would split Bi 6p."], "structure": {"cell": {"a": 8.853, "c": 5.917}, "sites": [["Zr", "4d", "1/3", "2/3", 0], ["Zr", "6g", 0.2664, 0, 0.25], ["Pd", "2b", 0, 0, 0], ["Bi", "6g", 0.6159, 0, 0.25]], "relaxed_in": "r²SCAN", "starting_structure": "a guess, made by putting other elements into another crystal's structure, and relaxing or resizing it with learned potentials"}, "values": {"filled_shells": {"Zr 4d": {"electrons_per_atom": 3.2, "centre_eV": -1.94, "lower_mark_eV": -5.3, "upper_mark_eV": -0.3}, "Pd 4d": {"electrons_per_atom": 9.1, "centre_eV": -3.59, "lower_mark_eV": -4.6, "upper_mark_eV": -2.0}, "Bi 6s": {"electrons_per_atom": 1.6, "centre_eV": -11.79, "lower_mark_eV": -12.4, "upper_mark_eV": -9.6}, "Bi 6p": {"electrons_per_atom": 3.5, "centre_eV": -3.58, "lower_mark_eV": -5.3, "upper_mark_eV": -1.7}}, "states_at_the_fermi_level_per_eV_per_atom": 0.62, "mean_states_per_eV_per_atom_in_ranges_from_the_fermi_level": {"−1.5 to 0 eV": 0.71, "−0.3 to 0 eV": 0.8, "0 to 0.3 eV": 0.43, "0 to 1.5 eV": 0.63}, "shares_at_the_fermi_level_percent": {"Zr 4d": 80, "Pd 4d": 5, "Bi 6p": 5, "Bi 6s": 1, "the rest": 10}, "states_at_the_fermi_level_per_eV_per_atom_of_its_element": {"Zr 4d": 0.89, "Pd 4d": 0.28, "Bi 6s": 0.012, "Bi 6p": 0.091}}, "ground_state": {"method": "r²SCAN", "program": "our DFT code", "energy_above_hull_meV_per_atom": 0, "magnetic_order": "none"}, "notes_on_the_results": {"notes": ["Within 1.5 eV of the Fermi level the density of states, per eV and atom and averaged over about 0.1 eV, is highest (1.08) at the upper end of that range. Within 1.5 eV of the Fermi level it is lowest (0.37) at +0.25 eV."]}, "run_times": {"this_property": ["Our DFT code, r²SCAN single point with density of states (18 atoms, 150 k-points, 891-point k-mesh for the density of states): 65 s on 16 vCPUs (Intel Xeon)."]}}